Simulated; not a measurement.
{"material": "P-3m1 ZrS₂(0001) on P4₂/mnm GeO₂(110)", "family": "junctions of semiconductors and insulators", "design": {"substrate": "GeO2", "film": "ZrS2", "fit": 1}, "method": "One abrupt interface between two stoichiometric slabs in vacuum, at 0 K, with the film strained to the substrate. Each crystal was relaxed beforehand in r²SCAN+rVV10 in VASP. The learned potential PET-MAD ranked its faces and endings, and with D3 chose the arrangement, and but for a ferromagnet set the film's thinning and inner displacements and each slab's far face, which DFT holds as they are. r²SCAN+rVV10 in our DFT code (PAW, 480 eV, dipole correction) relaxed up to 6 Å on each side of the interface, and the same atoms of each slab alone, for up to three pairs of endings. The values are those of the pair with the highest work of separation less what its two cuts cost in the potential. Band edges are those of the unstrained bulk crystals in HSE06, plus any spin–orbit shift from r²SCAN in VASP, lined up by the atoms' potentials in each slab's middle, and followed to the interface along any field there.", "check_against_measurements": {"summary": "The valence offsets were compared with published measurements on 103 pairs, whatever face was measured, and the conduction offsets on 40, many of them derived from measured gaps. They were 0.91 and 0.93 eV off (root mean square). Half of the valence offsets were within 0.38 eV, but 19 missed by over 1 eV, and the worst by 3.9 eV. Sorted afterwards, those with a face that is said to be made neutral by a partly filled plane, or with a warning of a field, did no better than predicting no change, and those with a gap of over 6 eV were about 1.2 eV off. The work and the dipole are unchecked. About a fifth of the library was added after this comparison: most of its magnets, ordered alloys and semimetals, every crystal of over 24 atoms, and those with Pr, Nd or a noble gas.", "properties": {"valence offset": {"bar": "missed, with a mean error in a change of 0.92 eV, against a bar of 0.35 and 1.76 for predicting no change", "least_change_taken_as_resolved": "0.95 eV"}, "conduction offset": {"bar": "missed, with a mean error in a change of 0.70 eV, against a bar of 0.35 and 1.42 for predicting no change", "least_change_taken_as_resolved": "0.95 eV"}}}, "warnings": ["Nothing tests whether the two crystals would react, or whether this interface could be grown. Other faces, endings or oxygen contents can give very different values."], "substrate": {"formula": "GeO2", "space_group": "P4_2/mnm", "lattice_lengths_A": [4.4, 4.4, 2.875], "face": "(110)", "cells_in_the_ending": 1, "outer_planes_before_relaxing": "O, Ge₂O₂ at 1.2 Å, O at 2.4 Å", "hse06_gap_eV": 3.75, "spin_orbit_coupling_included": true, "bare_ionisation_energy_eV": 9.36, "bare_electron_affinity_eV": 5.61}, "film": {"formula": "ZrS2", "space_group": "P-3m1", "lattice_lengths_A": [3.678, 3.678, 5.856], "face": "(0001)", "cells_in_the_ending": 1, "outer_planes_before_relaxing": "S, Zr at 1.4 Å, S at 2.9 Å", "hse06_gap_eV": 1.67, "spin_orbit_coupling_included": true, "bare_ionisation_energy_eV": 6.88, "bare_electron_affinity_eV": 5.21}, "fit": "6 cells of ZrS₂(0001) on 4 of GeO₂(110), with [1-100] along [1-10], in 71.6 Å² and 216 atoms; the film is strained by +4.2% and −2.3% in the plane and −0.3% along its normal", "values": {"valence_offset_eV": 2.45, "conduction_offset_eV": 0.37, "work_of_separation_J_per_m2": 0.29, "shortest_distance_across_A": 3.02, "interface_dipole_eV": -0.02, "alignment": "staggered (type II), with the lower conduction edge in GeO₂ and the higher valence edge in ZrS₂"}, "standard_errors": {}, "definitions": {"valence_offset_eV": "The film's valence edge less the substrate's.", "conduction_offset_eV": "The film's conduction edge less the substrate's.", "work_of_separation_J_per_m2": "The energy to part the interface into two relaxed slabs, with the film still strained.", "shortest_distance_across_A": "The shortest distance between an atom of the substrate and one of the film.", "interface_dipole_eV": "How far joining raises the film's levels against the substrate's, from where a common vacuum level puts them."}, "search": ["the learned potential PET-MAD, with D3's dispersion, relaxed 32 placings, and has a work of separation of 0.26 J/m² for this one", "GeO₂ ends, before relaxing and in one cell of its face, in O, Ge₂O₂ at 1.2 Å, O at 2.4 Å", "ZrS₂ ends, before relaxing and in one cell of its face, in S, Zr at 1.4 Å, S at 2.9 Å"], "other_endings": [], "bonding": "shortest distance across 3.02 Å (S–O, the film's atom first); contacts within 1.17 times their covalent radii and 0.7 Å of both atoms' shortest: none", "structure": {"cell_A": [[0.0, 6.222, 0.0], [-11.501, 0.0, 0.0], [0.0, 0.0, 56.0]], "symbols": "O Ge Ge O O O O Ge Ge O O O O Ge Ge O O O O Ge Ge O O O O Ge Ge O O O O Ge Ge O O O O Ge Ge O O O O Ge Ge O O O O Ge Ge O O O O Ge Ge O O O O Ge Ge O O O O Ge Ge O O O O Ge Ge O O O O Ge Ge O O O O Ge Ge O O O O Ge Ge O O O O Ge Ge O O O O Ge Ge O O O O Ge Ge O O O O Ge Ge O O O O Ge Ge O O O O Ge Ge O O O O Ge Ge O O O O Ge Ge O O O S Zr S S Zr S S Zr S S Zr S S Zr S S Zr S S Zr S S Zr S S Zr S S Zr S S Zr S S Zr S S Zr S S Zr S S Zr S S Zr S S Zr S S Zr S S Zr S S Zr S S Zr S S Zr S S Zr S S Zr S", "substrate_atoms": 144, "positions_from_the_learned_potential_A": [[-8.63, 0.0, 7.56], [-8.63, 3.11, 8.94], [-7.19, 6.22, 8.63], [-7.19, 1.96, 8.66], [-7.19, 4.26, 8.65], [-8.63, 6.22, 10.0], [-8.63, 3.11, 10.74], [-8.63, 6.22, 11.87], [-7.19, 3.11, 11.98], [-7.19, 5.0, 11.93], [-7.19, 1.22, 11.93], [-8.63, 3.11, 13.14], [-8.63, 0.0, 13.83], [-8.63, 3.11, 15.04], [-7.19, 0.0, 15.04], [-7.19, 1.9, 15.04], [-7.19, 4.32, 15.04], [-8.63, 0.0, 16.25], [-8.63, 3.11, 16.94], [-8.63, 0.0, 18.15], [-7.19, 3.11, 18.15], [-7.19, 5.01, 18.15], [-7.19, 1.21, 18.15], [-8.63, 3.11, 19.36], [-8.63, 0.0, 20.05], [-8.63, 3.11, 21.3], [-7.19, 0.0, 21.2], [-7.19, 1.89, 21.26], [-7.19, 4.34, 21.26], [-8.63, 6.22, 22.45], [-8.63, 3.12, 23.18], [-8.63, 0.0, 24.25], [-7.19, 3.11, 24.53], [-7.19, 5.07, 24.55], [-7.19, 1.15, 24.52], [-8.62, 3.11, 25.62], [-5.75, 0.0, 7.56], [-5.75, 3.11, 8.94], [-4.32, 6.22, 8.63], [-4.31, 1.96, 8.66], [-4.31, 4.26, 8.65], [-5.75, 6.22, 10.0], [-5.75, 3.11, 10.74], [-5.75, 6.22, 11.87], [-4.31, 3.11, 11.98], [-4.31, 5.0, 11.93], [-4.31, 1.22, 11.93], [-5.75, 3.11, 13.14], [-5.75, 0.0, 13.83], [-5.75, 3.11, 15.04], [-4.31, 0.0, 15.04], [-4.31, 1.9, 15.04], [-4.31, 4.32, 15.04], [-5.75, 0.0, 16.25], [-5.75, 3.11, 16.94], [-5.75, 0.0, 18.15], [-4.31, 3.11, 18.15], [-4.31, 5.01, 18.15], [-4.31, 1.21, 18.15], [-5.75, 3.11, 19.36], [-5.75, 0.0, 20.05], [-5.75, 3.11, 21.3], [-4.31, 6.22, 21.2], [-4.31, 1.89, 21.27], [-4.31, 4.33, 21.26], [-5.75, 6.22, 22.45], [-5.75, 3.12, 23.18], [-5.75, 6.22, 24.24], [-4.31, 3.11, 24.53], [-4.31, 5.07, 24.55], [-4.31, 1.15, 24.52], [-5.75, 3.08, 25.61], [-2.88, 0.0, 7.56], [-2.88, 3.11, 8.94], [-1.44, 6.22, 8.63], [-1.44, 1.96, 8.66], [-1.44, 4.26, 8.65], [-2.87, 6.22, 10.0], [-2.88, 3.11, 10.74], [-2.88, 6.22, 11.87], [-1.44, 3.11, 11.98], [-1.44, 5.0, 11.93], [-1.44, 1.22, 11.93], [-2.88, 3.11, 13.14], [-2.88, 0.0, 13.83], [-2.88, 3.11, 15.04], [-1.44, 0.0, 15.04], [-1.44, 1.9, 15.04], [-1.44, 4.32, 15.04], [-2.88, 0.0, 16.25], [-2.88, 3.11, 16.94], [-2.88, 0.0, 18.15], [-1.44, 3.11, 18.15], [-1.44, 5.01, 18.15], [-1.44, 1.21, 18.15], [-2.88, 3.11, 19.36], [-2.88, 0.0, 20.05], [-2.88, 3.11, 21.3], [-1.44, 6.22, 21.2], [-1.44, 1.89, 21.26], [-1.44, 4.33, 21.26], [-2.87, 6.22, 22.45], [-2.88, 3.12, 23.18], [-2.88, 0.0, 24.25], [-1.44, 3.12, 24.54], [-1.44, 5.07, 24.53], [-1.44, 1.16, 24.54], [-2.88, 3.11, 25.61], [-0.0, 0.0, 7.56], [-0.0, 3.11, 8.94], [-10.07, 6.22, 8.63], [-10.06, 1.96, 8.66], [-10.07, 4.26, 8.65], [-11.5, 6.22, 10.0], [-0.0, 3.11, 10.74], [-0.0, 6.22, 11.87], [-10.06, 3.11, 11.98], [-10.06, 5.0, 11.93], [-10.06, 1.22, 11.93], [0.0, 3.11, 13.14], [0.0, 0.0, 13.83], [0.0, 3.11, 15.04], [-10.06, 0.0, 15.04], [-10.06, 1.9, 15.04], [-10.06, 4.32, 15.04], [0.0, 0.0, 16.25], [0.0, 3.11, 16.94], [0.0, 0.0, 18.15], [-10.06, 3.11, 18.15], [-10.06, 5.01, 18.15], [-10.06, 1.21, 18.15], [0.0, 3.11, 19.36], [0.0, 0.0, 20.05], [-0.0, 3.11, 21.3], [-10.06, 0.0, 21.2], [-10.06, 1.89, 21.27], [-10.07, 4.34, 21.26], [-11.5, 0.0, 22.45], [-0.0, 3.11, 23.19], [-11.5, 0.01, 24.24], [-10.06, 3.12, 24.54], [-10.06, 5.07, 24.53], [-10.06, 1.16, 24.54], [-0.0, 3.14, 25.62], [-1.91, 0.18, 48.44], [-11.5, 5.39, 47.01], [-11.5, 1.28, 45.59], [-1.91, 0.28, 42.67], [-11.49, 5.49, 41.25], [-11.49, 1.37, 39.82], [-1.91, 0.28, 36.83], [-11.49, 5.49, 35.41], [-11.49, 1.37, 33.98], [-1.92, 0.41, 31.05], [-11.5, 5.6, 29.64], [-11.5, 1.47, 28.2], [-5.74, 0.18, 48.44], [-3.83, 5.39, 47.01], [-3.83, 1.28, 45.59], [-5.74, 0.28, 42.67], [-3.83, 5.49, 41.25], [-3.83, 1.37, 39.82], [-5.74, 0.28, 36.83], [-3.83, 5.49, 35.41], [-3.83, 1.37, 33.98], [-5.75, 0.42, 31.05], [-3.83, 5.61, 29.64], [-3.83, 1.48, 28.19], [-3.83, 3.29, 48.44], [-1.92, 2.27, 47.01], [-1.91, 4.39, 45.59], [-3.83, 3.39, 42.67], [-1.91, 2.38, 41.25], [-1.91, 4.48, 39.82], [-3.83, 3.39, 36.83], [-1.91, 2.38, 35.41], [-1.91, 4.48, 33.98], [-3.84, 3.49, 31.03], [-1.91, 2.49, 29.59], [-1.91, 4.62, 28.21], [-9.58, 0.18, 48.44], [-7.67, 5.39, 47.01], [-7.67, 1.28, 45.59], [-9.58, 0.28, 42.67], [-7.66, 5.49, 41.25], [-7.66, 1.37, 39.82], [-9.58, 0.28, 36.83], [-7.66, 5.49, 35.41], [-7.66, 1.37, 33.98], [-9.58, 0.41, 31.05], [-7.66, 5.6, 29.64], [-7.67, 1.48, 28.19], [-7.66, 3.29, 48.44], [-5.75, 2.27, 47.01], [-5.75, 4.39, 45.59], [-7.66, 3.39, 42.67], [-5.74, 2.38, 41.25], [-5.74, 4.48, 39.82], [-7.66, 3.39, 36.83], [-5.74, 2.38, 35.41], [-5.74, 4.48, 33.98], [-7.66, 3.49, 31.03], [-5.75, 2.49, 29.58], [-5.75, 4.63, 28.22], [-11.49, 3.29, 48.44], [-9.58, 2.27, 47.01], [-9.58, 4.39, 45.59], [-11.49, 3.39, 42.67], [-9.58, 2.38, 41.25], [-9.58, 4.48, 39.82], [-11.49, 3.39, 36.83], [-9.58, 2.38, 35.41], [-9.58, 4.48, 33.98], [-11.5, 3.49, 31.04], [-9.58, 2.49, 29.59], [-9.58, 4.62, 28.21]], "relaxed_positions_A": [[-8.63, 0.0, 7.56], [-8.63, 3.11, 8.94], [-7.19, 6.22, 8.63], [-7.19, 1.96, 8.66], [-7.19, 4.26, 8.65], [-8.63, 6.22, 10.0], [-8.63, 3.11, 10.74], [-8.63, 6.22, 11.87], [-7.19, 3.11, 11.98], [-7.19, 5.0, 11.93], [-7.19, 1.22, 11.93], [-8.63, 3.11, 13.14], [-8.63, 0.0, 13.83], [-8.63, 3.11, 15.04], [-7.19, 0.0, 15.04], [-7.19, 1.9, 15.04], [-7.19, 4.32, 15.04], [-8.63, 0.0, 16.25], [-8.63, 3.11, 16.94], [-8.63, 0.0, 18.15], [-7.19, 3.11, 18.15], [-7.19, 5.01, 18.15], [-7.19, 1.21, 18.15], [-8.63, 3.11, 19.36], [-8.63, 0.0, 20.05], [-8.63, 3.11, 21.32], [-7.19, -0.0, 21.21], [-7.19, 1.89, 21.26], [-7.19, 4.33, 21.26], [-8.63, 6.22, 22.45], [-8.63, 3.11, 23.18], [-8.63, 0.0, 24.25], [-7.19, 3.11, 24.55], [-7.19, 5.06, 24.53], [-7.19, 1.15, 24.5], [-8.63, 3.11, 25.62], [-5.75, 0.0, 7.56], [-5.75, 3.11, 8.94], [-4.32, 6.22, 8.63], [-4.31, 1.96, 8.66], [-4.31, 4.26, 8.65], [-5.75, 6.22, 10.0], [-5.75, 3.11, 10.74], [-5.75, 6.22, 11.87], [-4.31, 3.11, 11.98], [-4.31, 5.0, 11.93], [-4.31, 1.22, 11.93], [-5.75, 3.11, 13.14], [-5.75, 0.0, 13.83], [-5.75, 3.11, 15.04], [-4.31, 0.0, 15.04], [-4.31, 1.9, 15.04], [-4.31, 4.32, 15.04], [-5.75, 0.0, 16.25], [-5.75, 3.11, 16.94], [-5.75, 0.0, 18.15], [-4.31, 3.11, 18.15], [-4.31, 5.01, 18.15], [-4.31, 1.21, 18.15], [-5.75, 3.11, 19.36], [-5.75, 0.0, 20.05], [-5.75, 3.11, 21.32], [-4.31, 6.22, 21.21], [-4.31, 1.89, 21.26], [-4.31, 4.33, 21.26], [-5.75, 6.22, 22.45], [-5.75, 3.12, 23.18], [-5.75, 6.21, 24.25], [-4.31, 3.1, 24.55], [-4.31, 5.06, 24.53], [-4.31, 1.15, 24.51], [-5.75, 3.08, 25.61], [-2.88, 0.0, 7.56], [-2.88, 3.11, 8.94], [-1.44, 6.22, 8.63], [-1.44, 1.96, 8.66], [-1.44, 4.26, 8.65], [-2.87, 6.22, 10.0], [-2.88, 3.11, 10.74], [-2.88, 6.22, 11.87], [-1.44, 3.11, 11.98], [-1.44, 5.0, 11.93], [-1.44, 1.22, 11.93], [-2.88, 3.11, 13.14], [-2.88, 0.0, 13.83], [-2.88, 3.11, 15.04], [-1.44, 0.0, 15.04], [-1.44, 1.9, 15.04], [-1.44, 4.32, 15.04], [-2.88, 0.0, 16.25], [-2.88, 3.11, 16.94], [-2.88, 0.0, 18.15], [-1.44, 3.11, 18.15], [-1.44, 5.01, 18.15], [-1.44, 1.21, 18.15], [-2.88, 3.11, 19.36], [-2.88, 0.0, 20.05], [-2.87, 3.11, 21.32], [-1.44, 6.22, 21.21], [-1.44, 1.89, 21.25], [-1.43, 4.33, 21.26], [-2.87, 6.22, 22.45], [-2.88, 3.12, 23.18], [-2.88, 0.0, 24.25], [-1.44, 3.12, 24.55], [-1.44, 5.07, 24.51], [-1.44, 1.16, 24.53], [-2.87, 3.11, 25.61], [-0.0, 0.0, 7.56], [-0.0, 3.11, 8.94], [-10.07, 6.22, 8.63], [-10.06, 1.96, 8.66], [-10.07, 4.26, 8.65], [-11.5, 6.22, 10.0], [-0.0, 3.11, 10.74], [-0.0, 6.22, 11.87], [-10.06, 3.11, 11.98], [-10.06, 5.0, 11.93], [-10.06, 1.22, 11.93], [0.0, 3.11, 13.14], [0.0, 0.0, 13.83], [0.0, 3.11, 15.04], [-10.06, 0.0, 15.04], [-10.06, 1.9, 15.04], [-10.06, 4.32, 15.04], [0.0, 0.0, 16.25], [0.0, 3.11, 16.94], [0.0, 0.0, 18.15], [-10.06, 3.11, 18.15], [-10.06, 5.01, 18.15], [-10.06, 1.21, 18.15], [0.0, 3.11, 19.36], [0.0, 0.0, 20.05], [0.0, 3.11, 21.32], [-10.06, -0.0, 21.21], [-10.06, 1.89, 21.26], [-10.07, 4.33, 21.26], [-11.5, 0.0, 22.45], [0.0, 3.11, 23.18], [-11.5, 0.01, 24.25], [-10.06, 3.12, 24.55], [-10.06, 5.07, 24.52], [-10.06, 1.16, 24.53], [0.0, 3.14, 25.62], [-1.92, 0.17, 48.46], [-11.51, 5.38, 47.03], [-11.51, 1.27, 45.61], [-1.92, 0.27, 42.69], [-11.5, 5.48, 41.27], [-11.5, 1.36, 39.84], [-1.92, 0.27, 36.85], [-11.5, 5.48, 35.43], [-11.5, 1.36, 34.0], [-1.92, 0.42, 31.04], [-11.5, 5.61, 29.64], [-11.5, 1.47, 28.17], [-5.75, 0.17, 48.46], [-3.84, 5.38, 47.03], [-3.84, 1.27, 45.61], [-5.75, 0.27, 42.69], [-3.83, 5.48, 41.27], [-3.83, 1.36, 39.84], [-5.75, 0.27, 36.85], [-3.83, 5.48, 35.43], [-3.83, 1.36, 34.0], [-5.75, 0.42, 31.03], [-3.84, 5.61, 29.63], [-3.83, 1.47, 28.16], [-3.83, 3.28, 48.46], [-1.92, 2.27, 47.03], [-1.92, 4.38, 45.61], [-3.83, 3.38, 42.69], [-1.92, 2.37, 41.27], [-1.92, 4.47, 39.84], [-3.83, 3.38, 36.85], [-1.92, 2.37, 35.43], [-1.92, 4.47, 34.0], [-3.84, 3.49, 31.01], [-1.92, 2.5, 29.57], [-1.91, 4.63, 28.19], [-9.59, 0.17, 48.46], [-7.67, 5.38, 47.03], [-7.67, 1.27, 45.61], [-9.59, 0.27, 42.69], [-7.67, 5.48, 41.27], [-7.67, 1.36, 39.84], [-9.59, 0.27, 36.85], [-7.67, 5.48, 35.43], [-7.67, 1.36, 34.0], [-9.58, 0.42, 31.04], [-7.67, 5.61, 29.63], [-7.67, 1.47, 28.16], [-7.67, 3.28, 48.46], [-5.76, 2.27, 47.03], [-5.76, 4.38, 45.61], [-7.67, 3.38, 42.69], [-5.75, 2.37, 41.27], [-5.75, 4.47, 39.84], [-7.67, 3.38, 36.85], [-5.75, 2.37, 35.43], [-5.75, 4.47, 34.0], [-7.67, 3.49, 31.01], [-5.75, 2.5, 29.55], [-5.75, 4.64, 28.19], [-11.5, 3.28, 48.46], [-9.59, 2.27, 47.03], [-9.59, 4.38, 45.61], [-11.5, 3.38, 42.69], [-9.58, 2.37, 41.27], [-9.59, 4.47, 39.84], [-11.5, 3.38, 36.85], [-9.58, 2.37, 35.43], [-9.59, 4.47, 34.0], [-11.5, 3.49, 31.02], [-9.59, 2.5, 29.57], [-9.59, 4.63, 28.19]], "largest_force_eV_per_A": 0.088}, "run_times": ["structure search with the learned potential PET-MAD and D3 (216 atoms): 822 s on 16 vCPUs (AMD EPYC).", "r²SCAN+rVV10 potentials and edges of a bulk crystal in our DFT code, 2 runs (3 to 6 atoms): 4 to 11 s each on 16 vCPUs (AMD EPYC, Intel Xeon).", "HSE06 band edges of a bulk crystal in our DFT code, 2 runs (3 to 6 atoms): 5 to 8 s each on 16 vCPUs (AMD EPYC).", "r²SCAN+rVV10 relaxation of a slab in our DFT code, 3 runs (72 to 216 atoms): 43 to 1,203 s each on 16 vCPUs (AMD EPYC, Intel Xeon).", "r²SCAN+rVV10 single point of a slab in our DFT code, 3 runs (72 to 216 atoms): 16 to 284 s each on 16 vCPUs (AMD EPYC)."]}